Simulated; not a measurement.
{"reaction": "TaH3Br2 + H2 → TaH4Br + HBr", "what": "Hydrogenolysis in the gas: one H of H2 takes the place of Br on Ta, and that leaves with the other.", "about": "One reaction of two uncharged molecules in the gas. The first is a precursor for atomic layer or chemical vapour deposition, a fragment of one or the product of its earlier exchanges, and the other a co-reactant, etchant, by-product or radical that it may meet. Such reactions run where doses overlap, and are only analogues of those on a surface. The reaction was listed by rule, so the same pair may react faster in another way, and its molecules may never have been made. Each is taken as a monomer, though some, such as BH3 and many of Al's, dimerise. Formulas show which atoms are joined, and no multiple bonds.", "method": {"program": "PySCF 2.15.1, in Gaussian basis sets with density fitting. Elements beyond Kr have scalar-relativistic core potentials, and lighter ones no relativity.", "search": "The learned potential OrbMol-v2 searched each molecule's shapes, conformers and spins. It sought the path from random guesses with the bonds half made, and by drawing the free molecules together, and followed each saddle down on both sides. Isomers of one complex are taken to interconvert freely.", "structures": "The lowest few forms of each molecule and the lowest path's saddles were relaxed in ωB97X-D3(BJ), in def2-TZVP with def2-SVP on C and H. So were that path's intermediates, and the reactants' complex and the deepest one where the potential binds them by over 34 kJ/mol, in one whole spin. That functional also gave the harmonic vibrations (by finite differences), the dipoles, the Mayer bond orders and the Hirshfeld charges, whose free atoms are spherical, spin-restricted Hartree–Fock ones.", "energies": "Single points on those structures in def2-TZVPD, with no counterpoise correction. ωB97M-V is the main method, and each molecule has the spin that is lowest in it. Open shells are unrestricted, and so is a singlet saddle, pair's complex or molecule with a partly filled d shell, where ωB97X-D3(BJ) finds that lower. Those states were tested for stability only in that functional, from which the others start. The d⁰ molecules of Cr, Ru and Os were tested too, unless a doubt says otherwise, but are taken as open shells only where all four functionals prefer that by 8 kJ/mol or more, since exact exchange favours it. Other singlet molecules are restricted and untested. r²SCAN has no exact exchange, and usually puts barriers too low. Spin–orbit coupling is left out, but for the levels of free O, OH and halogen atoms, which are from separate first-order PBE0 runs in our DFT code.", "CCSD(T)": "On restricted Hartree–Fock orbitals with a frozen core, in def2-TZVPP, plus MP2's change on going to def2-QZVPP. It isn't extrapolated to a complete basis. Transition metals' outer s and p shells, and the d shells of Ga to Br and In to I, are correlated in these valence bases with no counterpoise correction, which overbinds their saddles and complexes (by up to 26 kJ/mol, or 39%, in a few tests in MP2).", "thermal_terms": "Ideal gases at 1 bar, of rigid rotors with unscaled harmonic vibrations, each in one conformer. The entropy of modes under about 100 cm⁻¹ is damped by Grimme's formula. All the methods share these terms.", "rates": "Transition-state theory from the free reactants over each saddle, with Eckart's tunnelling. That is in series with their meeting, as hard spheres 5 Å across, and with the products' parting, by detailed balance with such a meeting (or for a single product, with its falling apart at kT/h). They're forward rates, in the limit of high pressure, with any complex in a steady state. An error of 10 kJ/mol changes one eightfold at 300 °C. The shared entropies' error can be tenfold too, and isn't in the spread."}, "known_errors": ["Against measurements on small molecules, ωB97M-V missed three of our five marks. Its reaction enthalpies are off by 7 kJ/mol on average (8%) in 27 cases with no transition metal, which passed, and by 20 (24%) in 14 with one, which missed. Its 16 rates of abstraction are off threefold on average, which passed. Its 12 other rates are off twentyfold, and their changes between like cases by 106%, which missed. The worst are its only two of transition metals: Ti(NMe2)4 with NH3 is ten million times too slow, for no known reason, and Fe(CO)4 with H2, which changes spin, 20,000 times too fast. Its 20 activation energies are off by 7 kJ/mol (42%), which missed. In that order CCSD(T), which lacks that Ti case, is off by 6%, 16%, elevenfold, eightfold and 21%. Four more cases have no calculated rate. Nearly all the rates are of silanes and germanes, and none is of Mo, W, Ru, Rh or Ir, nor of an exchange between centres, a silylation, an addition to an oxo or a transfer of O.", "In 47 random cases with a rate, most of them small, a separate search from other random starts gave one over ten times higher in 1 (2%), by 300,000 times, and over ten times lower in 2.", "DFT refines only the potential's lowest saddle for a stage, unless that fails. "], "molecules": {"TaH3Br2": {"spin": "singlet", "reacting_bonds": ["Ta–Br 2.40 Å, order 1.21"], "charges_e": ["Ta +0.46"], "dipole_D": 1.37, "symmetry_number": 2}, "H2": {"spin": "singlet", "reacting_bonds": ["H–H 0.76 Å, order 1.00"], "dipole_D": 0.0, "symmetry_number": 2}, "TaH4Br": {"spin": "singlet", "reacting_bonds": ["Ta–H 1.76 Å, order 0.97"], "charges_e": ["Ta +0.56"], "dipole_D": 1.39, "symmetry_number": 4}, "HBr": {"spin": "singlet", "reacting_bonds": ["H–Br 1.42 Å, order 0.99"], "dipole_D": 0.95, "symmetry_number": 1}}, "reaction_enthalpy_at_298_K_kJ_mol": {"ωB97M-V": 186.3, "PW6B95-D3(BJ)": 197.6, "PBE0-D3(BJ)": 195.1, "r²SCAN-D4": 203.4, "CCSD(T)": 204.7, "range": "18.4 kJ/mol, 9% of their mean size", "signs": "agree"}, "of_which_zero_point_kJ_mol": -0.5, "reaction_entropy_at_298_K_J_mol_K": 28.8, "ωB97M-V_reaction_free_energy_at_1_bar_kJ_mol": {"100 °C": 175.4, "200 °C": 172.3, "300 °C": 169.3, "400 °C": 166.4}, "paths": [{"whole_spin": "singlet", "tries": 64, "path": "The lowest found. A lower one may exist.", "stages": [{"no_barrier": "On the potential the free products can fall together into the reactants' complex with no barrier. ωB97X-D3(BJ) single points at 22 places on that approach, from +9 to -225 kJ/mol over those molecules in their lowest spins, show none over 4 kJ/mol, though one between two of them wouldn't show, and that functional and basis tend to bind more than ωB97M-V does."}], "lowest_complexes_found": [{"what": "the products' complex", "enthalpy_over_the_free_reactants_at_298_K_kJ_mol": {"ωB97M-V": 151.9, "PW6B95-D3(BJ)": 157.7, "PBE0-D3(BJ)": 149.0, "r²SCAN-D4": 159.8, "range": "10.8 kJ/mol, 7% of their mean size", "signs": "agree"}, "entropy_at_298_K_J_mol_K": -103.3, "parting": ["Ta–Br 2.72 Å, order 0.43", "H–H 2.79 Å, order 0.00"], "forming": ["Ta–H 1.77 Å, order 0.97", "H–Br 1.43 Å, order 0.94"], "charge_on_the_first_reactants_atoms_e": 0.01}]}], "rates": {"no_saddle": "The methods enter only by the reaction's free energy, so their agreement says nothing of the rate's error.", "°C": [100, 200, 300, 400], "log10_rate_constant_cm3_per_molecule_and_s": {"ωB97M-V": [-34.1, -28.5, -24.9, -22.3], "PW6B95-D3(BJ)": [-35.7, -29.8, -25.9, -23.2], "PBE0-D3(BJ)": [-35.3, -29.5, -25.7, -23.0], "r²SCAN-D4": [-36.5, -30.4, -26.5, -23.7], "CCSD(T)": [-36.7, -30.6, -26.6, -23.8], "range": [2.6, 2.1, 1.7, 1.5]}, "ωB97M-V_log10_chance_per_collision": [-25.3, -19.8, -16.2, -13.7], "ωB97M-V_limited_at_300_°C_by": "the products' parting, so this is only a ceiling, and the need to line up can make the real rate far lower"}, "run_times": ["search over shapes, conformers and spins, with the learned potential OrbMol-v2, 4 runs (2 to 6 atoms): 12 to 20 s each on 4 vCPUs (AMD EPYC, Intel Xeon).", "ωB97X-D3(BJ) relaxations and vibrations, and single points in four functionals, in PySCF, 3 runs (6 atoms): 131 to 179 s each on 8 vCPUs (AMD EPYC).", "search for forms with the ligands in other places, with the learned potential OrbMol-v2, 2 runs (6 atoms): 25 s each on 4 vCPUs (AMD EPYC).", "ωB97X-D3(BJ) relaxations and vibrations, and single points in four functionals, in PySCF, 3 runs (2 to 6 atoms): 8 to 162 s each on 4 vCPUs (AMD EPYC, Intel Xeon).", "search for a reaction's path, with the learned potential OrbMol-v2 (8 atoms): 142 s on 16 vCPUs (AMD EPYC).", "ωB97X-D3(BJ) single points along a path, in PySCF (8 atoms): 103 s on 8 vCPUs (AMD EPYC).", "ωB97X-D3(BJ) relaxation of a complex, its vibrations, and single points in four functionals, in PySCF (8 atoms): 259 s on 8 vCPUs (AMD EPYC).", "CCSD(T) in a triple-zeta basis, and MP2 in that and a quadruple-zeta one, in PySCF, 2 runs (6 atoms): 78 to 277 s each on 8 vCPUs (AMD EPYC).", "CCSD(T) in a triple-zeta basis, and MP2 in that and a quadruple-zeta one, in PySCF, 2 runs (2 atoms): 4 to 6 s each on 4 vCPUs (AMD EPYC)."]}